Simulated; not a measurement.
{"film": "amorphous In–Ga oxide (In:Ga = 1:2)", "defect": "an added N₂ molecule", "series": "N₂ molecules in amorphous In–Ga oxide (In:Ga = 1:2), from site to site", "method": "Plane-wave PAW DFT in our DFT code, at the one k-point (¼, ¼, ¼) and at the film's own fixed lattice. r²SCAN found the structures, with the middle of a smooth cutoff at 330 eV in the searches and then at 540 eV. HSE06, DD-PBE0 and HISS are single points at those structures, at 510 eV. DD-PBE0 has 1/ε∞ = 0.284 of exact exchange, by the film's calculated ε∞, and HISS is a double range-separated hybrid. An even number of electrons was relaxed without spin, and then tested for a lower magnetic state in r²SCAN, but not in the hybrids. \"HSE06, relaxed\" is no single point, but has each structure converged again in HSE06. At each charge DFT relaxed starting structures about the site. Where a first round of those gave a form of the wanted sort, with an even number of electrons, a learned potential proposed more. The lowest form of that sort was taken, which needn't be the lowest in the cell. Where hops were searched, it then settled, step by step, into any lower minimum that it reaches with its charge kept, either over less than 0.2 eV or, if that minimum is no hop away, by a way no higher than its lowest hop. The film wasn't annealed about it. Only whole, neutral N₂ was searched. The first starts lay within about 3.5 Å of the chosen O, and were followed wherever they relaxed to. No dispersion correction was added, which would lower a molecule's energy in the film. Its turning and rattling are treated as harmonic vibrations, which is crude in a wide void. A formation energy counts from the free molecule at rest. The edges are from a 2×2×2 mesh through Γ. Electrons that spread over more than a quarter of the atoms are the band's, and give no value. Atoms' charges and spins, lengths and harmonic wavenumbers are r²SCAN's, the last with all but the defect's own atoms held. A free energy adds the ideal gases, those atoms' modes and an O₂'s spin states, less the chosen O's three modes for each O of the film that those atoms include or replace, and no other change in the film's vibrations or edges. To see whether the glass itself had relaxed, each of r²SCAN's forms was undone and relaxed, which can miss a gain. A form one hop away wasn't, and may include one. It's the end of a hop that was recorded, and others may end lower. In, Ga and Zn count as bonded to O, F or N within 2.65, 2.35 and 2.5 Å, and to Cl within 0.35 more. Two anions are bonded within 2.1 Å, or 2.3 with Cl. A metal's count of O leaves out an added O₂. Its bond to O is broken or made if it passes that length by 0.15 Å on both sides. Coordinates are in Å from the middle of the defect's anions, or from the O that has most of a lone hole, as are a form's distances to the chosen site and to other forms. The film's change leaves out any atom that is added or taken out, with its bonds.", "film's_making": "The film is modelled by 8 cubic, periodic and stoichiometric cells of 180 atoms, with no surface and no hydrogen of their own. A learned potential cooled each from a melt, at 10 K/ps from 1,900 to 700 K, at no pressure. r²SCAN relaxed the cells to zero pressure, though a cube keeps a shear stress of about 1 GPa, and aged them: it put a vacancy (neutral, and +2) or a proton at each O, or a hydride beside each metal atom, relaxed, undid that and relaxed again, and kept any form that was over 0.04 eV lower with no O–O or metal–metal bond. A wider search can still find lower ones. A sputtered or ALD film isn't made so, and its structure may differ.", "known_errors": "At 30 sites of ten such defects in three compositions, r²SCAN's search was repeated with up to twice the starts and other random shakes. Of their 55 forms, 51 kept their energy within 0.05 eV. The other four differed by 0.3 to 0.5 eV (20 to 35% of r²SCAN's mean gap), two each way, so a search can miss a lower form. In cells four times as large, relaxed again in r²SCAN at the lower cutoff and with no new search, 55 formation energies moved by 0.13 eV, and 39 levels by 0.12 (root mean squares; both about 9% of that gap). Those of charged added O, of two holes and of two trapped electrons moved by up to 0.5. At the same structures, 16 r²SCAN levels differed in VASP by 0.04 eV, and 47 formation energies by 0.08 (root mean squares; 3 and 6% of that gap).", "lab_check": "No energy or level of this defect in an amorphous film was compared with a measurement, so those and their trends with composition are unchecked.", "cell": {"atoms": "In24 Ga48 O108", "side_Å": 13.07, "film's_density_g/cm³": 5.82}, "site": "cell 6, site 82, an O that was chosen beside its cell's widest void", "cell's_gap_eV": {"r²SCAN": 1.98, "HSE06": 3.03, "DD-PBE0": 4.06, "HISS": 4.0, "HSE06, relaxed": 3.09}, "charges": [{"charge": "0", "starting_structures": "27", "it_is": "an N₂ molecule", "bonds": ["N–N at 1.102 Å"], "its_anions": [{"atom": "N", "its_metals_(and_how_many_O_each_has)": "none", "Bader_charge_e": -0.13}, {"atom": "N", "its_metals_(and_how_many_O_each_has)": "none", "Bader_charge_e": -0.04}], "from_the_chosen_site_Å": 2.3, "film's_change": {"furthest_move": "O by 0.39 Å"}, "its_own_atoms'_wavenumbers_cm⁻¹": [2294, 391, 322, 261, 219, 144], "formation_energy_eV": {"r²SCAN": 2.01, "HSE06": 2.47, "DD-PBE0": 2.45, "HISS": 2.47, "HSE06, relaxed": 2.46}, "to_add_for_a_free_energy_eV": {"against": "1 bar of N₂", "100 °C": 0.65}}], "note_on_the_runs": "A run of rough relaxations has up to four, with the time of all and the steps of the longest.", "run_times": ["rough r²SCAN relaxations of a search, in our DFT code, 9 runs (180 to 182 atoms): 148 to 2,170 s each on 4 vCPUs (AMD EPYC, Intel Xeon).", "relaxations with a learned potential, and not DFT (182 atoms): 7 s on one shared H100.", "r²SCAN relaxation and single point, in our DFT code, 2 runs (180 to 182 atoms): 217 to 1,540 s each on 8 vCPUs (AMD EPYC, Intel Xeon).", "single points in HSE06, DD-PBE0, HISS, with the search for lower states, in our DFT code (182 atoms): 40 s on one H100.", "HSE06 relaxation and single point, in our DFT code, 2 runs (180 to 182 atoms): 24 to 26 s each on one H100.", "r²SCAN force constants by finite differences, in our DFT code, 2 runs (180 to 182 atoms): 280 to 1,127 s each on 8 vCPUs (AMD EPYC, Intel Xeon).", "the molecule N₂ in each method, with its modes, in our DFT code (2 atoms): 132 s on 8 vCPUs (AMD EPYC).", "single points in HSE06, DD-PBE0, HISS, with the search for lower states, in our DFT code (180 atoms): 1,153 s on 16 vCPUs (Intel Xeon).", "single points in r²SCAN, HSE06, DD-PBE0, HISS, with the search for lower states, in our DFT code (180 atoms): 3,346 s on 32 vCPUs (AMD EPYC).", "single points in HSE06, with the search for lower states, in our DFT code (180 atoms): 42 s on one H100."]}